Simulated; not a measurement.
{"formula": "MgTa2O6", "space_group": "Pbcn", "property": "lattice thermal conductivity", "of": {"temperature_K": 300}, "method": {"name": "the phonons' Boltzmann equation with three-phonon, four-phonon and isotope scattering, and wave-like tunnelling between branches, on forces from r²SCAN", "program": "The DFT code, phono3py 4.13 and FourPhonon 1.3, with our own scripts for the force constants", "known_error": "In our test of r²SCAN near 300 K on 44 crystals that are bonded in three dimensions, it lay typically 13% above single crystals' measured values and 50% above polycrystals', and one in ten was off by a factor of 2."}, "notes": ["The crystal is taken as perfectly ordered, and any mixing of its elements on one kind of site, as in a solid solution, would usually lower the conductivity, and greatly if their masses differ widely.", "The conductivity is a mean over directions, for the perfect lattice as it is at 0 K, whether or not that survives to this temperature.", "The force constants were fitted to the forces in 40 randomly displaced supercells, with Born charges found by perturbation theory with r²SCAN.", "The strongest bonds set the cubic forces' share, which says little of a loosely held atom.", "The carriers' medians are weighted by the heat that each mode carries, and that of the free path needn't be the product of the other two. These medians follow whichever modes still carry the heat, so more scattering can raise them.", "Branches are counted from the lowest at each wavevector.", "The phonons' mesh has 147 wavevectors, and a listed mode's share of the heat is that of all its equivalent wavevectors together. The modes nearest Γ also stand for the longer waves that the mesh misses, so their shares, and those of the lowest frequencies, depend on the mesh.", "Tunnelling between branches is in the conductivity, and is left out of the shares of the heat and of the medians.", "The grains' walls are taken to scatter every phonon. The values by axis within one grain have the bulk crystal's tunnelling.", "Wavevectors q are in the reciprocal axes of the conventional cell.", "The values leave out spin–orbit coupling.", "The remaining notes are on the crystal's structure and ground state.", "In a wide-gap oxide of Ti, V, Nb, Ta, Mo or W, the gap in r²SCAN is typically 0 to 15% below the measured edge of absorption, by our tests."], "values": {"conductivity_W_per_m_K": 6.7, "conductivity_by_axis_W_per_m_K": {"a": 5.3, "b": 5.8, "c": 9.1}, "isotopically_pure_conductivity_W_per_m_K": 6.8, "conductivity_in_100_nm_grains_W_per_m_K": 4.3, "conductivity_by_axis_within_one_100_nm_grain_W_per_m_K": {"a": 3.1, "b": 3.7, "c": 6.0}, "frequency_below_which_heat_is_carried_in_100_nm_grains_cm-1": {"50%": 76, "90%": 272}, "percent_of_heat_by_the_lowest_three_branches_in_100_nm_grains": 49, "lattice_thermal_diffusivity_mm2_per_s": 2.5, "isochoric_heat_capacity_MJ_per_m3_K": 2.69, "heat_carriers": {"median_free_path_nm": 56, "median_speed_km_per_s": 2.7, "median_lifetime_ps": 18, "percent_of_heat_capacity_that_carries_half_the_heat": 0.68}, "frequency_below_which_heat_is_carried_cm-1": {"50%": 58, "90%": 178}, "percent_of_heat_by_frequency_cm-1": {"0 to 50": 41, "50 to 100": 38, "100 to 150": 9, "150 to 200": 2, "200 to 250": 2, "250 to 300": 2, "300 to 350": 1, "over 350": 4}, "percent_of_heat_by_branch": {"1": 27, "2": 20, "3": 18, "4": 4, "5": 7, "6": 3, "7 to 108": 21}, "modes_that_carry_the_most_heat": [{"branch": 1, "at": "q = (1/3, 1/7, 0)", "equivalent_wavevectors": 4, "frequency_cm-1": 32, "speed_km_per_s": 2.7, "lifetime_ps": 110, "percent_of_heat": 5.4}, {"branch": 1, "at": "q = (1/3, 0, 1/7)", "equivalent_wavevectors": 4, "frequency_cm-1": 38, "speed_km_per_s": 2.9, "lifetime_ps": 64, "percent_of_heat": 4.1}, {"branch": 3, "at": "q = (1/3, 0, 0)", "equivalent_wavevectors": 2, "frequency_cm-1": 42, "speed_km_per_s": 4.9, "lifetime_ps": 43, "percent_of_heat": 3.9}, {"branch": 3, "at": "q = (0, 0, 1/7)", "equivalent_wavevectors": 2, "frequency_cm-1": 55, "speed_km_per_s": 5.1, "lifetime_ps": 31, "percent_of_heat": 3.7}, {"branch": 1, "at": "q = (1/3, 1/7, 1/7)", "equivalent_wavevectors": 8, "frequency_cm-1": 45, "speed_km_per_s": 3.0, "lifetime_ps": 31, "percent_of_heat": 3.5}, {"branch": 1, "at": "q = (0, 1/7, 1/7)", "equivalent_wavevectors": 4, "frequency_cm-1": 41, "speed_km_per_s": 3.0, "lifetime_ps": 39, "percent_of_heat": 2.6}, {"branch": 3, "at": "q = (0, 1/7, 0)", "equivalent_wavevectors": 2, "frequency_cm-1": 44, "speed_km_per_s": 5.0, "lifetime_ps": 25, "percent_of_heat": 2.4}, {"branch": 5, "at": "q = (1/3, 0, 1/7)", "equivalent_wavevectors": 4, "frequency_cm-1": 70, "speed_km_per_s": 4.4, "lifetime_ps": 17, "percent_of_heat": 2.4}], "heat_capacity_weighted_anharmonic_linewidth_percent_of_frequency": 1.4, "cubic_forces_at_classical_thermal_displacements_percent_of_harmonic": 14, "four_phonon_percent_of_heat_carrying_phonons_scattering": 3, "tunnelling_percent_of_conductivity": 7}, "structure": {"cell": {"a": 14.19, "b": 5.713, "c": 5.038}, "sites": [["Mg", "4c", 0, 0.1606, 0.25], ["Ta", "8d", 0.1598, 0.3215, 0.7424], ["O", "8d", 0.0793, 0.1155, 0.5902], ["O", "8d", 0.0962, 0.3952, 0.0712], ["O", "8d", 0.2442, 0.3745, 0.4176]], "relaxed_in": "r²SCAN", "starting_structure": "a guess, made by putting other elements into another crystal's structure, and relaxing or resizing it with learned potentials"}, "ground_state": {"method": "r²SCAN", "program": "dft", "energy_above_hull_meV_per_atom": 0, "magnetic_order": "none"}, "notes_on_the_results": {"notes": ["The conductivity would be 3% higher without four-phonon scattering, and unchanged in the relaxation-time approximation.", "Our own correction for the longest sound waves, which phono3py's mesh samples poorly, gives 17% of the conductivity.", "Tunnelling isn't calculated again for the mean values without four-phonon scattering, with one isotope of each element and in grains, but is held at 0.46 W/(m K).", "By the fitted force constants, the lowest optical mode at Γ is 62 cm⁻¹, moving the atoms mostly along b, with 84% of its kinetic energy on Ta and 16% on O; and the lowest mode of the waves that double the cell, at q = (1/2, 0, 0), is 37 cm⁻¹, moving the atoms mostly along b, with 77% of its kinetic energy on Ta and 19% on O. Under 40 cm⁻¹ the fit can be off by tens of cm⁻¹, and can hide a weak instability.", "A separate calculation of its harmonic spectrum, by frozen waves, found no imaginary mode at its own wavevectors."]}, "run_times": {"this_property": ["Drawing of randomly displaced supercells: 3 s on 4 vCPUs (Intel Xeon).", "r²SCAN single point, 44 runs: from 13 s (108 atoms, 4 k-points) to 84 s (144 atoms, 6 k-points) on 16 vCPUs (AMD EPYC), summing to 22 min.", "r²SCAN DFPT permittivity and Born charges with their ground state (36 atoms, 24 k-points, further k-points of its own for the field's response): 24 s on 16 vCPUs (AMD EPYC).", "phono3py and FourPhonon, phonon Boltzmann transport with three-phonon scattering and randomly sampled four-phonon processes, after a fit of force constants to given forces (36 atoms, 147 three-phonon q-points): 8.6 min on 16 vCPUs (AMD EPYC).", "Together these used 8.2 vCPU-hours."]}}